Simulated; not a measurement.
{"formula": "NaRaY(BO3)2", "space_group": "R-3", "property": "orbital make-up of the electronic states", "method": {"name": "r²SCAN, with Löwdin's projections of the states", "program": "our DFT code", "known_error": "In our tests on 61 crystals, our DFT code and VASP agreed within 0.05 eV on a centre and 1 point on a share nine times in ten, but another choice of orbitals often changes a share by 10 to 60% of itself, and typically moves a centre by 0.1 eV, or by 0.3 for an early metal's d and 0.7 for a metal's p."}, "notes": ["Our DFT code projects the states on free atoms' orbitals, made orthogonal by Löwdin's method, and our own script averages over energy, so counts and shares are approximate.", "A shell's centre is the mean energy of the middle 80% of its filled states, over all its element's atoms, and its marks are the means around their 10% and 90% points. Its count includes its share of the bonds, so a formally empty shell has one too.", "What a shell has below the lowest energy that is counted, as in the 2s bands of N, O and F, is left out, so its count can be short.", "Energies are from the valence-band top, and states are counted down to −12 eV. A shell may have gaps between its marks, so its centre is a mean and needn't be a level. Weight in a distant band can pull a mark far out, and the centre too.", "The shares of the highest filled and the lowest empty state are means over any states that are degenerate with them. Those within 0.3 eV can differ, since a flatter band nearby can outweigh that state.", "The empty d shell of Ra is projected on for the shares, and not for the counts.", "The d shells of Ra and Y are wide enough to take in part of the neighbours' states, so their weight in the filled states can be too high.", "The values leave out spin–orbit coupling.", "The remaining notes are on the crystal's structure and ground state.", "Nearly all the compounds of Ra from which the hull is built are copies of like elements' compounds, so a missing competing phase is likelier than usual.", "The gap in r²SCAN is typically 20 to 30% too narrow, by our tests."], "caution": "Some of these results are doubtful; see the notes after them.", "structure": {"cell": {"a": 5.388, "c": 36.973}, "sites": [["Na", "6c", 0, 0, 0.1242], ["Ra", "6c", 0, 0, 0.3984], ["Y", "3a", 0, 0, 0], ["Y", "3b", 0, 0, 0.5], ["B", "6c", 0, 0, 0.2045], ["B", "6c", 0, 0, 0.2959], ["O", "18f", 0.039, 0.5193, 0.3712], ["O", "18f", 0.0449, 0.4612, 0.8707]], "relaxed_in": "r²SCAN", "starting_structure": "a guess, made by putting other elements into another crystal's structure, with its cell estimated from like compounds, by learned potentials and a fit to DFT's volumes"}, "values": {"filled_shells": {"Y 4d": {"electrons_per_atom": 1.2, "centre_eV": -3.26, "lower_mark_eV": -6.0, "upper_mark_eV": -1.2}, "B 2p": {"electrons_per_atom": 1.1, "centre_eV": -4.13, "lower_mark_eV": -4.9, "upper_mark_eV": -3.3}, "O 2p": {"electrons_per_atom": 5.0, "centre_eV": -2.5, "lower_mark_eV": -5.2, "upper_mark_eV": -0.7}}, "shares_within_0.3_eV_of_the_valence_band_top_percent": {"O 2p": 97, "Ra 6d": 1, "the rest": 2}, "shares_within_0.3_eV_of_the_conduction_band_bottom_percent": {"Y 4d": 5, "O 2p": 3, "Ra 6d": 1, "the rest": 91}, "shares_of_the_highest_filled_state_percent": {"O 2p": 99, "the rest": 1}, "shares_of_the_lowest_empty_state_percent": {"Y 4d": 4, "O 2p": 1, "the rest": 94}}, "ground_state": {"method": "r²SCAN", "program": "our DFT code", "energy_above_hull_meV_per_atom": 6, "magnetic_order": "none"}, "notes_on_the_results": {"notes": ["The rest of the states lies in shells that aren't named, such as most elements' outer s, or in no orbital, as between the atoms. At the conduction-band bottom it is so large that the named shells are a poor description. Most metals' empty p shells aren't projected on, so their neighbours' counts and shares take in part of that weight."]}, "run_times": {"this_property": ["Our DFT code, r²SCAN single point with density of states, 2 runs (22 atoms, 6×6×6 k-mesh, 12×12×12 k-mesh for the density of states): 90 s to 2.2 min each on 16 vCPUs (Intel Xeon).", "Of these, the runs added for the analysis of the shells (methods run: r²SCAN) used 24 vCPU-minutes.", "Of these, the runs added for the analysis of the band edges (methods run: r²SCAN) used 35 vCPU-minutes.", "A calculation may also rest on runs that weren't added for it."]}}